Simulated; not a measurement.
{"series": "Local modes of Ta_Hf–H_i(0) across hosts", "what_changes": "the host", "about": "These values are gathered from the members' own records, and the series may have further members that aren't given here. A pair of members is compared in the methods that have both. The methods disagree on it if two put it in opposite orders, each by more than any stated margin, and it's otherwise too close to tell if one is within that margin. Signs are counted likewise. A percentage is null where the mean size is within the margin. Agreement between methods doesn't show that they're right.", "quantities": [{"quantity": "the harmonic wavenumber of the highest local vibrational mode of the defect's light atoms and their neighbours, in cm⁻¹", "methods_and_checks": ["Plane-wave PAW DFT in VASP, by finite displacements, in cells of 64 to 224 sites. Each method relaxes the defect itself, on one fixed lattice. A mode counts as local only outside the host's phonon bands, so a defect with none may still vibrate faster than one whose mode lies in a gap between them. Another method's value is for the mode that is highest in r²SCAN, though it may not be that method's own highest. It's r²SCAN's value times their ratio, which may be from a smaller cell or fewer k-points. A small v is a vacancy. For modes of H, r²SCAN passed a check against 43 measured lines, mostly stretches, in Si, Ge, III–V and II–VI compounds and oxides. Taking the anharmonic fundamental where one is given, it was 3.3% off on average and 12% at worst, and its changes between defects in one host were 15% off, with the right sign in all 61 that were over 3%. Ten of those stretches have only a harmonic value, which was 5% too high on average. With the same anharmonic shifts, HSE06 was about 4% off (mostly too high), PBEsol 6% (mostly too low) and RPBE 3%."], "members": [{"member": "Hf₀.₅Zr₀.₅O₂ in hafnia's polar orthorhombic form, with Hf and Zr in alternate (001) planes", "note": "In r²SCAN it lies 127% above the host's phonon bands. The light atom with the largest share is H (99%), which is nearest to Ta at 1.78 Å and O at 2.06 Å.", "r²SCAN": 1781.0, "HSE06": 1776.0, "PBEsol": 1667.0, "RPBE": 1732.0}, {"member": "monoclinic HfO₂", "note": "In r²SCAN it lies 136% above the host's phonon bands. The light atom with the largest share is H (99%), which is nearest to Ta at 1.74 Å and O at 2.13 Å.", "r²SCAN": 1936.0, "HSE06": 1953.0, "PBEsol": 1780.0, "RPBE": 1835.0}, {"member": "polar orthorhombic HfO₂", "note": "In r²SCAN it lies 134% above the host's phonon bands. The light atom with the largest share is H (99%), which is nearest to Ta at 1.77 Å and O at 2.04 Å.", "r²SCAN": 1839.0, "HSE06": 1839.0, "PBEsol": 1726.0, "RPBE": 1789.0}], "agreement": {"margin": 10.0, "all methods": {"on_each_member's_sign": {"agree": 3, "disagree": 0}, "on_each_pair's_order": {"agree": 3, "disagree": 0}}, "HSE06 against r²SCAN": {"on_each_member's_sign": {"agree": 3, "disagree": 0}, "on_each_pair's_order": {"agree": 3, "disagree": 0}, "mean_difference": 4.0, "mean_absolute_difference_as_percent_of_the_mean_size": 0.4, "mean_absolute_difference_in_changes_between_members_as_percent_of_their_mean_size": 14.2}, "PBEsol against r²SCAN": {"on_each_member's_sign": {"agree": 3, "disagree": 0}, "on_each_pair's_order": {"agree": 3, "disagree": 0}, "mean_difference": -128.0, "mean_absolute_difference_as_percent_of_the_mean_size": 6.9, "mean_absolute_difference_in_changes_between_members_as_percent_of_their_mean_size": 27.7}, "RPBE against r²SCAN": {"on_each_member's_sign": {"agree": 3, "disagree": 0}, "on_each_pair's_order": {"agree": 3, "disagree": 0}, "mean_difference": -66.7, "mean_absolute_difference_as_percent_of_the_mean_size": 3.6, "mean_absolute_difference_in_changes_between_members_as_percent_of_their_mean_size": 33.5}}}]}